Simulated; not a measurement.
{"solid": "Hf3N4", "about": "A crystal that was calculated as a possible film or rival in conductors' atomic layer deposition. It may be unstable, or no solid at these temperatures. It was relaxed from a database's structure, with no shaking. No other forms were searched, so this needn't be the lowest or the usual one.", "method": "Plane-wave PAW DFT, with no Hubbard U or spin–orbit coupling. rev-vdW-DF2 made the structures, and the other functionals are single points on those. Each energy had a search for lower electronic states, and is extrapolated to no smearing. optB88-vdW is close kin to rev-vdW-DF2, so their agreement shows little, and RPBE has no dispersion, which leaves layered and molecular crystals strained or unbound. Every functional's thermal terms come from rev-vdW-DF2's harmonic phonons (by phonopy), at a fixed volume, with no electronic, magnetic or configurational entropy. Melting, sublimation and other changes of phase are ignored.", "lab_check": "This sort of solid hasn't been checked against measurements here.", "formation_in_eV_an_atom": {"from": "solid Hf and N₂ as an ideal gas at 1 bar", "static_energy": {"rev-vdW-DF2": -1.716, "r²SCAN+rVV10": -1.88, "optB88-vdW": -1.75, "RPBE": -1.302}, "agreement_on_that": "The methods agree on the sign, and range over 0.58 eV an atom, or 35% of their mean.", "enthalpy_at_298_K": {"rev-vdW-DF2": -1.718, "r²SCAN+rVV10": -1.881, "optB88-vdW": -1.752, "RPBE": -1.304}, "free_energy_at_200_°C": {"rev-vdW-DF2": -1.456, "r²SCAN+rVV10": -1.62, "optB88-vdW": -1.49, "RPBE": -1.042}, "free_energy_at_300_°C": {"rev-vdW-DF2": -1.402, "r²SCAN+rVV10": -1.565, "optB88-vdW": -1.436, "RPBE": -0.988}, "free_energy_at_400_°C": {"rev-vdW-DF2": -1.348, "r²SCAN+rVV10": -1.512, "optB88-vdW": -1.382, "RPBE": -0.935}}, "in_rev-vdW-DF2": {"space_group": "I-43d (220)", "volume_in_Å³_an_atom": 10.74, "shortest_distances_in_Å": {"Hf–Hf": 3.133, "Hf–N": 2.212, "N–N": 2.602}, "structure": {"cell": {"a_Å": 5.801, "b_Å": 5.801, "c_Å": 5.801, "alpha": 109.471, "beta": 109.471, "gamma": 109.471}, "fractional_positions": "Hf 0.8750 0.2500 0.1250; Hf 0.1250 0.8750 0.2500; Hf 0.3750 0.6250 0.7500; Hf 0.2500 0.1250 0.8750; Hf 0.7500 0.3750 0.6250; Hf 0.6250 0.7500 0.3750; N 0.5000 0.0000 0.6361; N 0.1361 0.5000 0.0000; N 0.3639 0.3639 0.3639; N 0.0000 0.1361 0.5000; N 0.8639 0.8639 0.8639; N 0.0000 0.6361 0.5000; N 0.5000 0.0000 0.1361; N 0.6361 0.5000 0.0000"}, "phonons": {"atoms_in_the_supercell": 56, "highest_in_cm⁻¹_with_no_LO–TO_splitting": 706, "zero_point_energy_in_eV_an_atom": 0.066, "entropy_at_298_K_in_J/K_a_mole_of_formula_units": 140.8}}, "Kohn–Sham_gap_in_eV_on_the_k-mesh,_which_can_miss_the_band_edges_or_a_crossing": {"rev-vdW-DF2": 1.05, "r²SCAN+rVV10": 1.39, "optB88-vdW": 1.1, "RPBE": 1.09}, "run_times": ["rev-vdW-DF2 relaxation of a crystal (14 atoms): 25 s on 16 vCPUs (Intel Xeon).", "rev-vdW-DF2 single point, with a search for lower electronic states (14 atoms): 21 s on 16 vCPUs (Intel Xeon).", "r²SCAN+rVV10 single point, with a search for lower electronic states (14 atoms): 27 s on 16 vCPUs (AMD EPYC).", "optB88-vdW single point, with a search for lower electronic states (14 atoms): 42 s on 16 vCPUs (Intel Xeon).", "RPBE single point, with a search for lower electronic states (14 atoms): 18 s on 16 vCPUs (Intel Xeon).", "rev-vdW-DF2 forces for phonopy's finite displacements, in the DFT code (56 atoms): 244 s on 16 vCPUs (Intel Xeon)."]}